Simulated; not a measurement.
{"formula": "LaYPt4Ge4", "space_group": "P4mm", "property": "orbital make-up of the electronic states", "method": {"name": "r²SCAN, with Löwdin's projections of the states", "program": "our DFT code", "known_error": "In our tests on 61 crystals, our DFT code and VASP agreed within 0.05 eV on a centre and 1 point on a share nine times in ten, but another choice of orbitals often changes a share by 10 to 60% of itself, and typically moves a centre by 0.1 eV, or by 0.3 for an early metal's d and 0.7 for a metal's p."}, "notes": ["Our DFT code projects the states on free atoms' orbitals, made orthogonal by Löwdin's method, and our own script averages over energy, so counts and shares are approximate.", "A shell's centre is the mean energy of the middle 80% of its filled states, over all its element's atoms, and its marks are the means around their 10% and 90% points. Its count includes its share of the bonds, so a formally empty shell has one too.", "Energies are from the Fermi level, and states are counted down to −12 eV, or −17 for La 5d, Y 4d, Ge 4s and Ge 4p. A shell may have gaps between its marks, so its centre is a mean and needn't be a level. Weight in a distant band can pull a mark far out, and the centre too.", "Densities of states are of both spins, and are converged to about 5%, except beside narrow peaks and in dips. Those at the Fermi level are averaged over about 0.1 eV, so beside a steep edge they take in its tail.", "The rest of the states lies in shells that aren't named, such as most elements' outer s, or in no orbital, as between the atoms. Most metals' empty p shells aren't projected on, so their neighbours' counts and shares take in part of that weight.", "The d shells of La and Y are wide enough to take in part of the neighbours' states, so their weight in the filled states and at the Fermi level can be too high.", "The f shell of La is empty in the free atom, so its count is mixed in from other states, and its weight in the filled states and at the Fermi level depends much on the projection.", "These states are calculated without spin–orbit coupling, which would split Pt 5d."], "structure": {"cell": {"a": 4.368, "c": 9.935}, "sites": [["La", "1a", 0, 0, 0], ["Y", "1b", 0.5, 0.5, 0.4933], ["Pt", "1a", 0, 0, 0.3701], ["Pt", "1b", 0.5, 0.5, 0.1249], ["Pt", "2c", 0.5, 0, 0.7407], ["Ge", "1a", 0, 0, 0.6139], ["Ge", "1b", 0.5, 0.5, 0.873], ["Ge", "2c", 0.5, 0, 0.2494]], "relaxed_in": "r²SCAN", "starting_structure": "a guess, made by putting other elements into another crystal's structure, and relaxing or resizing it with learned potentials"}, "values": {"filled_shells": {"La 5d": {"electrons_per_atom": 2.2, "centre_eV": -2.9, "lower_mark_eV": -8.4, "upper_mark_eV": -0.4}, "La 4f": {"electrons_per_atom": 0.2, "centre_eV": -2.26, "lower_mark_eV": -5.8, "upper_mark_eV": -0.3}, "Y 4d": {"electrons_per_atom": 2.0, "centre_eV": -2.73, "lower_mark_eV": -8.2, "upper_mark_eV": -0.3}, "Pt 5d": {"electrons_per_atom": 8.9, "centre_eV": -4.03, "lower_mark_eV": -6.0, "upper_mark_eV": -2.0}, "Ge 4s": {"electrons_per_atom": 1.4, "centre_eV": -9.42, "lower_mark_eV": -11.3, "upper_mark_eV": -3.0}, "Ge 4p": {"electrons_per_atom": 2.8, "centre_eV": -4.01, "lower_mark_eV": -6.8, "upper_mark_eV": -0.8}}, "states_at_the_fermi_level_per_eV_per_atom": 0.5, "mean_states_per_eV_per_atom_in_ranges_from_the_fermi_level": {"−1.5 to 0 eV": 0.48, "−0.3 to 0 eV": 0.45, "0 to 0.3 eV": 0.48, "0 to 1.5 eV": 0.35}, "shares_at_the_fermi_level_percent": {"Pt 5d": 29, "Ge 4p": 28, "Y 4d": 14, "La 5d": 14, "Ge 4s": 6, "La 4f": 2, "the rest": 7}, "states_at_the_fermi_level_per_eV_per_atom_of_its_element": {"La 5d": 0.69, "La 4f": 0.1, "Y 4d": 0.71, "Pt 5d": 0.36, "Ge 4s": 0.075, "Ge 4p": 0.36}}, "ground_state": {"method": "r²SCAN", "program": "our DFT code", "energy_above_hull_meV_per_atom": 16, "magnetic_order": "none"}, "notes_on_the_results": {"notes": ["Within 1.5 eV of the Fermi level the density of states, per eV and atom and averaged over about 0.1 eV, is highest (0.60) at −0.55 eV. Within 1.5 eV of the Fermi level it is lowest (0.25) at +1.30 eV."]}, "run_times": {"this_property": ["Our DFT code, r²SCAN single point with density of states (10 atoms, 256 k-points, 1,575-point k-mesh for the density of states): 35 s on 16 vCPUs (AMD EPYC)."]}}